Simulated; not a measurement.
{"step": "SiFI3* → SiFI2* + I*", "face": "NiSi(111)", "method": "r²SCAN+rVV10 single points in two plane-wave PAW programs, our DFT code and VASP 6.6.1 (at 600 eV, mostly on its GW or hard potentials, with real-space projectors and from a rough start in RPBE), on a saddle and the minima on its two sides, as rev-vdW-DF2 made them from a learned potential's path. They share the slab of 90 atoms, the k-mesh and the smearing. Both values are without spin, so that they can be compared. rev-vdW-DF2 found no moment at the saddle, though r²SCAN may have a lower, magnetic state. The minima needn't be the lowest states of the reactants and products, and a star marks what is adsorbed. This tests the programs, and says nothing of the functional's own error.", "bonded": {"before": "no bond to the slab", "top": "I to 1 Ni and 1 Si; I to 1 Si", "after": "Si to 1 Si; I to 1 Si (×2)"}, "top_above_the_minimum_before_it_eV": {"our DFT code": 0.146, "VASP": 0.151, "difference": "0.005 eV, 3.4% of their mean size"}, "top_above_the_minimum_after_it_eV": {"our DFT code": 1.733, "VASP": 1.735, "difference": "0.002 eV, 0.1% of their mean size"}, "run_times": ["r²SCAN+rVV10 single point on a slab in our DFT code, with a search for lower electronic states, 3 runs (95 atoms): 140 to 248 s each on 16 vCPUs (AMD EPYC)."]}